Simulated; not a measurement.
{"series": "Pairs of a vacancy of O with a defect on a site of O in β-Ga2O3, at the charge +2", "what_changes": "the partner", "about": "These values are gathered from the members' own records, and the series may have further members that aren't given here. A pair of members is compared in the methods that have both. The methods disagree on it if two put it in opposite orders, each by more than any stated margin, and it's otherwise too close to tell if one is within that margin. Signs are counted likewise. A percentage is null where the mean size is within the margin. Agreement between methods doesn't show that they're right.", "quantities": [{"quantity": "the relaxation volume with the Fermi level tied to the conduction band's edge, in Å³", "methods_and_checks": ["Plane-wave PAW DFT, from supercells' stresses, with each method on its own lattice. Against measurements, and as a share of their mean size, HSE06 missed the volumes of 12 dopants in Si, Ge, GaAs and diamond by 20% on average, the pressure shifts of 16 levels in Si, Ge, GaAs and InP by 19%, and the traceless dipoles of 6 defects in Si and diamond by 26%, with every clear sign right. Most of those levels' shifts are largely the band's own. No other host was checked, and so no oxide or nitride."], "members": [{"member": "C on a site of O", "HSE06": 22.4, "DD-r²SCAN": 21.7, "r²SCAN": 21.5}, {"member": "N on a site of O", "HSE06": 21.8, "DD-r²SCAN": 21.1, "r²SCAN": 20.7}, {"member": "S on a site of O", "HSE06": 30.4, "DD-r²SCAN": 29.7, "r²SCAN": 29.6}, {"member": "a vacancy of O", "HSE06": 14.9, "DD-r²SCAN": 14.2, "r²SCAN": 13.8}], "agreement": {"margin": 0.7, "all methods": {"on_each_member's_sign": {"agree": 4, "disagree": 0}, "on_each_pair's_order": {"agree": 5, "disagree": 0, "too_close_to_tell": 1}}, "DD-r²SCAN against HSE06": {"on_each_member's_sign": {"agree": 4, "disagree": 0}, "on_each_pair's_order": {"agree": 5, "disagree": 0, "too_close_to_tell": 1}, "mean_difference": -0.7, "mean_absolute_difference_as_percent_of_the_mean_size": 3.1, "mean_absolute_difference_in_changes_between_members_as_percent_of_their_mean_size": 0.0}, "r²SCAN against HSE06": {"on_each_member's_sign": {"agree": 4, "disagree": 0}, "on_each_pair's_order": {"agree": 5, "disagree": 0, "too_close_to_tell": 1}, "mean_difference": -0.975, "mean_absolute_difference_as_percent_of_the_mean_size": 4.4, "mean_absolute_difference_in_changes_between_members_as_percent_of_their_mean_size": 2.3}}}]}